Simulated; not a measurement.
{"material": "C2/c GdNbO₄(110) on F-43m BAs(110)", "family": "junctions of semiconductors and insulators", "design": {"substrate": "BAs", "film": "GdNbO4", "fit": 1}, "method": "One abrupt interface between two stoichiometric slabs in vacuum, at 0 K, with the film strained to the substrate. Indices are on the axes of each space group's standard setting. Each crystal was relaxed beforehand in r²SCAN+rVV10 in VASP. The learned potential PET-MAD ranked its faces and endings, and with D3 chose the arrangement, and but for magnetic metals and some other magnets set the film's thinning and inner displacements and each slab's far face, which DFT holds as they are. r²SCAN+rVV10 in our DFT code (PAW, 480 eV, dipole correction) relaxed up to 6 Å on each side of the interface, and the same atoms of each slab alone, for up to three pairs of endings. The values are those of the pair with the highest work of separation less the cost of its two cuts, which is the potential's less what the bare slabs gain in DFT. Band edges are those of the unstrained bulk crystals in HSE06, plus any spin–orbit shift from r²SCAN in VASP, lined up by the atoms' potentials in each slab's middle, and followed to the interface along any field there.", "check_against_measurements": {"summary": "The valence offsets were compared with published measurements on 103 pairs, whatever face was measured, and the conduction offsets on 40, many of them derived from measured gaps. They were 0.91 and 0.93 eV off (root mean square). Half of the valence offsets were within 0.38 eV, but 19 missed by over 1 eV, and the worst by 3.9 eV. Sorted afterwards, those with a face that is said to be made neutral by a partly filled plane, or with a warning of a field, did no better than predicting no change, and those with a gap of over 6 eV were about 1.2 eV off. The work and the dipole are unchecked. About a fifth of the library was added after this comparison: most of its magnets, ordered alloys and semimetals, every crystal of over 24 atoms, and those with Pr, Nd or a noble gas.", "properties": {"valence offset": {"bar": "missed, with a mean error in a change of 0.92 eV, against a bar of 0.35 and 1.76 for predicting no change", "least_change_taken_as_resolved": "0.95 eV"}, "conduction offset": {"bar": "missed, with a mean error in a change of 0.70 eV, against a bar of 0.35 and 1.42 for predicting no change", "least_change_taken_as_resolved": "0.95 eV"}}}, "known_limit": "Where our DFT code holds a lanthanide's 4f shell in the core, it uses pslibrary's PAW files with an added f projector. That projector was set by agreement with VASP, so a repeat in VASP isn't wholly independent. Our DFT code often warns that a k-mesh, which is shifted off Γ, lacks the crystal's symmetry. For 107 bulk crystals with that warning, the HSE06 gaps were within 0.1 eV of VASP's. Its effect on the slabs is untested.", "warnings": ["The 4f electrons of Gd are held in the core, as for a trivalent atom, by pslibrary's PAW files with an added f projector that was set by agreement with VASP.", "Nothing tests how far the two crystals would react in time, or whether this interface could be grown. Other faces, endings or oxygen contents can give very different values."], "substrate": {"formula": "BAs", "space_group": "F-43m", "lattice_lengths_A": [4.78, 4.78, 4.78], "face": "(110)", "cells_in_the_ending": 1, "outer_planes_before_relaxing": "BAs, BAs at 1.7 Å", "on_the_relaxed_bare_face": "each element's outermost atom lies at a depth of 0.0 Å for As and 0.5 Å for B", "hse06_gap_eV": 1.75, "r2scan_rvv10_gap_without_spin_orbit_coupling_eV": 1.34, "spin_orbit_coupling_included": true, "bare_ionisation_energy_eV": 5.45, "bare_electron_affinity_eV": 3.69}, "film": {"formula": "GdNbO4", "space_group": "C2/c", "lattice_lengths_A": [7.089, 11.015, 5.095], "face": "(110)", "cells_in_the_ending": 1, "outer_planes_before_relaxing": "GdO, O at 0.5 Å, O at 0.8 Å, NbO at 1.4 Å", "on_the_relaxed_bare_face": "each element's outermost atom lies at a depth of 0.0 Å for O, 0.4 Å for Gd and 1.2 Å for Nb", "note": "The lattice lengths are the unstrained crystal's, and the bare levels the strained film's.", "hse06_gap_eV": 5.19, "r2scan_rvv10_gap_without_spin_orbit_coupling_eV": 4.12, "spin_orbit_coupling_included": true, "bare_ionisation_energy_eV": 6.31, "bare_electron_affinity_eV": 1.12}, "fit": "2 cells of GdNbO₄(110) on 4 of BAs(110), with [1-10] along [1-10], in 64.6 Å² and 208 atoms; the film is strained by +4.3% and −0.6% in the plane and −1.2% along its normal", "values": {"valence_offset_eV": -2.34, "conduction_offset_eV": 1.09, "work_of_separation_J_per_m2": 0.87, "shortest_distance_across_A": 1.44, "interface_dipole_eV": -1.48, "alignment": "straddling (type I), with the lower conduction edge in BAs and the higher valence edge in BAs"}, "standard_errors": {}, "definitions": {"valence_offset_eV": "The film's valence edge less the substrate's.", "conduction_offset_eV": "The film's conduction edge less the substrate's.", "work_of_separation_J_per_m2": "The energy to part the interface into two relaxed slabs, with the film still strained.", "shortest_distance_across_A": "The shortest distance between an atom of the substrate and one of the film.", "interface_dipole_eV": "How far joining raises the film's levels against the substrate's, from where a common vacuum level puts them."}, "search": ["the learned potential PET-MAD, with D3's dispersion, relaxed 32 placings, and has a work of separation of 0.98 J/m² for this one", "BAs ends, before relaxing and in one cell of its face, in BAs, BAs at 1.7 Å", "GdNbO₄ ends, before relaxing and in one cell of its face, in GdO, O at 0.5 Å, O at 0.8 Å, NbO at 1.4 Å", "the potential has no spin, and was given Y in place of Gd"], "other_endings": [], "bonding": "shortest distance across 1.44 Å (O–B, the film's atom first); contacts within 1.17 times their covalent radii and 0.7 Å of both atoms' shortest: O–B 1.5 per nm² at 1.44 Å, Gd–As 4.6 per nm² at 2.89–3.12 Å", "structure": {"cell_A": [[-6.761, 0.0, 0.0], [-3.38, -9.561, 0.0], [0.0, 0.0, 56.0]], "symbols": "B As B As B As B As B As B As B As B As B As B As B As B As B As B As B As B As B As B As B As B As B As B As B As B As B As B As B As B As B As B As B As B As B As B As B As B As B As B As B As B As B As B As B As B As B As B As B As B As B As B As B As B As B As B As B As B As Gd O O O Nb O O Nb O O O Gd Gd O O O Nb O O Nb O O O Gd Gd O O O Nb O O Nb O O O Gd Gd O O O Nb O O Nb O O O Gd Gd O O O Nb O O Nb O O O Gd Gd O O O Nb O O Nb O O O Gd Gd O O O Nb O O Nb O O O Gd Gd O O O Nb O O Nb O O O Gd", "substrate_atoms": 112, "positions_from_the_learned_potential_A": [[-5.07, -2.66, 7.44], [-6.76, -3.66, 6.91], [-6.76, -0.0, 8.74], [-5.07, -1.17, 8.76], [-5.07, -2.4, 10.46], [-6.76, -3.59, 10.44], [-6.76, -4.78, 12.13], [-5.07, -1.2, 12.13], [-5.07, -2.39, 13.82], [-6.76, -3.59, 13.82], [-6.76, -4.78, 15.51], [-5.07, -1.2, 15.51], [-5.07, -2.39, 17.2], [-6.76, -3.59, 17.2], [-6.76, -0.0, 18.89], [-5.07, -1.2, 18.89], [-5.07, -2.39, 20.58], [-6.76, -3.59, 20.58], [-6.76, -4.78, 22.28], [-5.07, -1.2, 22.28], [-5.07, -2.39, 23.97], [-6.76, -3.59, 23.97], [-6.76, -4.8, 25.64], [-5.08, -1.19, 25.64], [-5.07, -2.37, 27.32], [-6.77, -3.52, 27.31], [-6.82, -4.99, 28.62], [-5.01, -1.31, 29.1], [-1.69, -2.66, 7.44], [-3.38, -3.66, 6.91], [-3.38, -0.0, 8.74], [-1.69, -1.17, 8.76], [-1.69, -2.4, 10.46], [-3.38, -3.59, 10.44], [-3.38, -4.78, 12.13], [-1.69, -1.2, 12.13], [-1.69, -2.39, 13.82], [-3.38, -3.59, 13.82], [-3.38, -4.78, 15.51], [-1.69, -1.2, 15.51], [-1.69, -2.39, 17.2], [-3.38, -3.59, 17.2], [-3.38, -0.0, 18.89], [-1.69, -1.2, 18.89], [-1.69, -2.39, 20.58], [-3.38, -3.59, 20.58], [-3.38, -4.78, 22.28], [-1.69, -1.2, 22.28], [-1.69, -2.39, 23.97], [-3.38, -3.59, 23.97], [-3.38, -4.8, 25.63], [-1.69, -1.18, 25.64], [-1.7, -2.36, 27.32], [-3.38, -3.53, 27.29], [-3.37, -4.99, 28.61], [-1.71, -1.3, 29.11], [-5.07, -7.44, 7.44], [-6.76, -8.44, 6.91], [-6.76, -4.79, 8.74], [-5.07, -5.95, 8.76], [-5.07, -7.18, 10.46], [-6.76, -8.37, 10.44], [-3.38, 0.0, 12.13], [-5.07, -5.98, 12.13], [-5.07, -7.17, 13.82], [-6.76, -8.37, 13.82], [-3.38, 0.0, 15.51], [-5.07, -5.98, 15.51], [-5.07, -7.17, 17.2], [-6.76, -8.37, 17.2], [-6.76, -4.78, 18.89], [-5.07, -5.98, 18.89], [-5.07, -7.17, 20.58], [-6.76, -8.37, 20.58], [-3.38, 0.0, 22.28], [-5.07, -5.98, 22.28], [-5.07, -7.17, 23.97], [-6.76, -8.37, 23.97], [-3.38, -0.0, 25.64], [-5.06, -6.0, 25.64], [-5.04, -7.22, 27.31], [-6.76, -8.35, 27.34], [-3.36, -0.27, 28.67], [-5.09, -5.97, 28.99], [-8.45, -7.44, 7.44], [-3.38, -8.44, 6.91], [-3.38, -4.79, 8.74], [-8.45, -5.95, 8.76], [-8.45, -7.18, 10.46], [-3.38, -8.37, 10.44], [0.0, 0.0, 12.13], [-8.45, -5.98, 12.13], [-8.45, -7.17, 13.82], [-3.38, -8.37, 13.82], [0.0, 0.0, 15.51], [-8.45, -5.98, 15.51], [-8.45, -7.17, 17.2], [-3.38, -8.37, 17.2], [-3.38, -4.78, 18.89], [-8.45, -5.98, 18.89], [-8.45, -7.17, 20.58], [-3.38, -8.37, 20.58], [0.0, 0.0, 22.28], [-8.45, -5.98, 22.28], [-8.45, -7.17, 23.97], [-3.38, -8.37, 23.97], [-3.38, -9.55, 25.7], [-8.45, -6.0, 25.66], [-8.47, -7.2, 27.35], [-3.37, -8.41, 27.48], [-6.76, -0.09, 29.31], [-8.48, -6.02, 29.11], [-4.9, -8.45, 48.62], [-6.13, -6.46, 49.09], [-9.41, -8.52, 48.52], [-2.52, -5.79, 48.25], [-5.0, -0.4, 47.89], [-6.72, -9.12, 47.52], [-4.61, -7.36, 46.85], [-2.83, -6.72, 46.66], [-7.27, -6.08, 46.31], [-8.72, -8.18, 45.77], [-3.08, -5.3, 45.5], [-6.33, -8.12, 45.43], [-6.26, -0.04, 44.25], [-4.4, -7.65, 44.19], [-7.16, -9.49, 43.83], [-6.96, -6.87, 43.52], [-4.6, -6.24, 43.02], [-2.88, -5.62, 42.75], [-9.21, -8.57, 42.27], [-7.48, -7.93, 42.0], [-5.13, -7.31, 41.5], [-6.62, -9.47, 41.2], [-7.74, -6.55, 40.79], [-4.14, -9.34, 40.75], [-5.82, -6.04, 39.54], [-8.99, -8.84, 39.5], [-3.34, -5.92, 39.1], [-4.84, -8.07, 38.79], [-9.24, -7.45, 38.29], [-7.52, -6.82, 38.02], [-3.7, -0.21, 37.54], [-5.36, -9.14, 37.28], [-9.77, -8.52, 36.78], [-2.81, -5.89, 36.47], [-5.55, -7.76, 36.06], [-7.08, -5.78, 36.05], [-3.62, -7.28, 34.87], [-3.49, -0.54, 34.75], [-7.98, -7.32, 34.61], [-9.49, -9.34, 33.94], [-7.06, -8.65, 33.59], [-5.24, -8.16, 33.32], [-3.21, -6.27, 32.81], [-8.3, -5.4, 32.5], [-4.19, -0.08, 32.06], [-7.28, -6.95, 32.02], [-3.44, -9.14, 30.66], [-5.12, -6.66, 31.77], [-3.21, -3.67, 48.62], [-4.44, -1.68, 49.09], [-7.72, -3.74, 48.52], [-0.83, -1.01, 48.25], [-6.69, -5.18, 47.89], [-5.03, -4.34, 47.52], [-2.92, -2.58, 46.85], [-1.14, -1.93, 46.66], [-5.58, -1.3, 46.31], [-7.03, -3.4, 45.77], [-1.39, -0.52, 45.5], [-4.64, -3.34, 45.43], [-7.95, -4.82, 44.25], [-2.71, -2.87, 44.19], [-5.47, -4.71, 43.83], [-5.27, -2.09, 43.52], [-2.91, -1.46, 43.02], [-1.19, -0.84, 42.75], [-7.52, -3.78, 42.27], [-5.79, -3.15, 42.0], [-3.44, -2.53, 41.5], [-4.93, -4.69, 41.2], [-6.05, -1.77, 40.79], [-2.45, -4.56, 40.75], [-4.13, -1.26, 39.54], [-7.3, -4.06, 39.5], [-1.65, -1.14, 39.1], [-3.15, -3.29, 38.79], [-7.55, -2.67, 38.29], [-5.83, -2.04, 38.02], [-5.39, -4.99, 37.54], [-3.67, -4.35, 37.28], [-8.08, -3.74, 36.78], [-1.12, -1.11, 36.47], [-3.89, -2.97, 36.07], [-5.37, -0.97, 36.06], [-1.95, -2.46, 34.86], [-5.19, -5.35, 34.75], [-6.33, -2.49, 34.68], [-7.87, -4.55, 34.12], [-5.38, -3.81, 33.72], [-3.62, -3.25, 33.42], [-1.46, -1.4, 32.67], [-6.54, -0.64, 32.33], [-5.98, -4.73, 32.17], [-5.62, -2.19, 32.07], [-2.08, -4.11, 31.32], [-3.31, -2.13, 31.55]], "relaxed_positions_A": [[-5.07, -2.66, 7.44], [-6.76, -3.66, 6.91], [-6.76, -0.0, 8.74], [-5.07, -1.17, 8.76], [-5.07, -2.4, 10.46], [-6.76, -3.59, 10.44], [-6.76, -4.78, 12.13], [-5.07, -1.2, 12.13], [-5.07, -2.39, 13.82], [-6.76, -3.59, 13.82], [-6.76, -4.78, 15.51], [-5.07, -1.2, 15.51], [-5.07, -2.39, 17.2], [-6.76, -3.59, 17.2], [-6.76, 0.0, 18.89], [-5.07, -1.2, 18.89], [-5.07, -2.39, 20.58], [-6.76, -3.59, 20.58], [-6.76, -4.78, 22.28], [-5.07, -1.2, 22.28], [-5.07, -2.39, 23.97], [-6.76, -3.59, 23.97], [-6.77, -4.8, 25.64], [-5.08, -1.18, 25.65], [-5.08, -2.37, 27.32], [-6.78, -3.52, 27.31], [-6.83, -5.0, 28.62], [-5.02, -1.32, 29.14], [-1.69, -2.66, 7.44], [-3.38, -3.66, 6.91], [-3.38, -0.0, 8.74], [-1.69, -1.17, 8.76], [-1.69, -2.4, 10.46], [-3.38, -3.59, 10.44], [-3.38, -4.78, 12.13], [-1.69, -1.2, 12.13], [-1.69, -2.39, 13.82], [-3.38, -3.59, 13.82], [-3.38, -4.78, 15.51], [-1.69, -1.2, 15.51], [-1.69, -2.39, 17.2], [-3.38, -3.59, 17.2], [-3.38, 0.0, 18.89], [-1.69, -1.2, 18.89], [-1.69, -2.39, 20.58], [-3.38, -3.59, 20.58], [-3.38, -4.78, 22.28], [-1.69, -1.2, 22.28], [-1.69, -2.39, 23.97], [-3.38, -3.59, 23.97], [-3.38, -4.8, 25.63], [-1.69, -1.18, 25.65], [-1.71, -2.36, 27.32], [-3.39, -3.53, 27.29], [-3.36, -5.0, 28.6], [-1.71, -1.31, 29.14], [-5.07, -7.44, 7.44], [-6.76, -8.44, 6.91], [-6.76, -4.79, 8.74], [-5.07, -5.95, 8.76], [-5.07, -7.18, 10.46], [-6.76, -8.37, 10.44], [-3.38, 0.0, 12.13], [-5.07, -5.98, 12.13], [-5.07, -7.17, 13.82], [-6.76, -8.37, 13.82], [-3.38, 0.0, 15.51], [-5.07, -5.98, 15.51], [-5.07, -7.17, 17.2], [-6.76, -8.37, 17.2], [-6.76, -4.78, 18.89], [-5.07, -5.98, 18.89], [-5.07, -7.17, 20.58], [-6.76, -8.37, 20.58], [-3.38, 0.0, 22.28], [-5.07, -5.98, 22.28], [-5.07, -7.17, 23.97], [-6.76, -8.37, 23.97], [-3.39, -0.01, 25.63], [-5.06, -5.99, 25.65], [-5.04, -7.22, 27.31], [-6.76, -8.34, 27.34], [-3.37, -0.28, 28.66], [-5.09, -5.97, 28.99], [-8.45, -7.44, 7.44], [-3.38, -8.44, 6.91], [-3.38, -4.79, 8.74], [-8.45, -5.95, 8.76], [-8.45, -7.18, 10.46], [-3.38, -8.37, 10.44], [0.0, 0.0, 12.13], [-8.45, -5.98, 12.13], [-8.45, -7.17, 13.82], [-3.38, -8.37, 13.82], [0.0, 0.0, 15.51], [-8.45, -5.98, 15.51], [-8.45, -7.17, 17.2], [-3.38, -8.37, 17.2], [-3.38, -4.78, 18.89], [-8.45, -5.98, 18.89], [-8.45, -7.17, 20.58], [-3.38, -8.37, 20.58], [0.0, 0.0, 22.28], [-8.45, -5.98, 22.28], [-8.45, -7.17, 23.97], [-3.38, -8.37, 23.97], [-3.38, -9.55, 25.7], [-8.46, -6.0, 25.66], [-8.47, -7.2, 27.34], [-3.37, -8.42, 27.49], [-6.76, -0.09, 29.36], [-8.48, -6.04, 29.13], [-4.87, -8.45, 48.73], [-6.1, -6.46, 49.2], [-9.38, -8.52, 48.63], [-2.48, -5.8, 48.36], [-4.96, -0.4, 48.0], [-6.68, -9.12, 47.63], [-4.57, -7.36, 46.96], [-2.79, -6.72, 46.77], [-7.24, -6.09, 46.42], [-8.68, -8.18, 45.88], [-3.05, -5.3, 45.61], [-6.3, -8.13, 45.54], [-6.22, -0.04, 44.36], [-4.36, -7.65, 44.31], [-7.12, -9.5, 43.94], [-6.93, -6.87, 43.63], [-4.57, -6.25, 43.13], [-2.84, -5.62, 42.86], [-9.17, -8.57, 42.38], [-7.45, -7.94, 42.12], [-5.1, -7.32, 41.62], [-6.59, -9.47, 41.31], [-7.7, -6.55, 40.9], [-4.1, -9.34, 40.86], [-5.79, -6.05, 39.65], [-8.95, -8.84, 39.61], [-3.31, -5.92, 39.22], [-4.8, -8.08, 38.9], [-9.21, -7.45, 38.4], [-7.48, -6.83, 38.13], [-3.67, -0.21, 37.66], [-5.32, -9.14, 37.39], [-9.73, -8.52, 36.89], [-2.77, -5.9, 36.58], [-5.54, -7.78, 36.17], [-7.05, -5.78, 36.14], [-3.61, -7.29, 34.94], [-3.47, -0.56, 34.8], [-7.96, -7.35, 34.69], [-9.49, -9.36, 34.0], [-7.08, -8.67, 33.64], [-5.26, -8.19, 33.4], [-3.17, -6.29, 32.86], [-8.26, -5.43, 32.55], [-4.24, -0.1, 32.11], [-7.27, -7.01, 32.08], [-3.47, -9.14, 30.7], [-5.07, -6.74, 31.77], [-3.18, -3.67, 48.73], [-4.4, -1.68, 49.2], [-7.69, -3.74, 48.63], [-0.79, -1.02, 48.36], [-6.65, -5.18, 48.0], [-4.99, -4.34, 47.63], [-2.88, -2.58, 46.96], [-1.1, -1.94, 46.77], [-5.55, -1.31, 46.42], [-6.99, -3.4, 45.88], [-1.36, -0.52, 45.61], [-4.61, -3.35, 45.54], [-7.91, -4.82, 44.36], [-2.67, -2.87, 44.31], [-5.43, -4.72, 43.94], [-5.24, -2.09, 43.63], [-2.88, -1.47, 43.13], [-1.15, -0.84, 42.86], [-7.48, -3.79, 42.38], [-5.76, -3.15, 42.12], [-3.4, -2.54, 41.62], [-4.9, -4.69, 41.31], [-6.01, -1.77, 40.9], [-2.41, -4.56, 40.86], [-4.1, -1.27, 39.65], [-7.26, -4.06, 39.61], [-1.62, -1.14, 39.22], [-3.11, -3.3, 38.9], [-7.52, -2.67, 38.4], [-5.79, -2.05, 38.13], [-5.36, -4.99, 37.66], [-3.63, -4.36, 37.39], [-8.04, -3.74, 36.89], [-1.08, -1.12, 36.58], [-3.85, -2.99, 36.17], [-5.35, -0.98, 36.14], [-1.92, -2.46, 34.93], [-5.15, -5.37, 34.82], [-6.29, -2.54, 34.77], [-7.84, -4.57, 34.18], [-5.38, -3.84, 33.76], [-3.61, -3.3, 33.49], [-1.43, -1.4, 32.72], [-6.49, -0.66, 32.37], [-5.97, -4.79, 32.22], [-5.62, -2.25, 32.15], [-2.04, -4.16, 31.36], [-3.3, -2.16, 31.6]], "largest_force_eV_per_A": 0.06}, "run_times": ["structure search with the learned potential PET-MAD and D3 (208 atoms): 418 s on 16 vCPUs (Intel Xeon).", "r²SCAN+rVV10 potentials and edges of a bulk crystal in our DFT code (2 atoms): 4 s on 16 vCPUs (AMD EPYC).", "HSE06 band edges of a bulk crystal in our DFT code (2 atoms): 8 s on 16 vCPUs (Intel Xeon).", "r²SCAN+rVV10 potentials and edges of a bulk crystal in our DFT code (12 atoms): 18 s on 16 vCPUs (AMD EPYC).", "HSE06 band edges of a bulk crystal in our DFT code (12 atoms): 48 s on 16 vCPUs (AMD EPYC).", "r²SCAN+rVV10 relaxation of a slab in our DFT code, 3 runs (96 to 208 atoms): 839 to 6,599 s each on 16 vCPUs (Intel Xeon).", "r²SCAN+rVV10 single point of a slab in our DFT code, 2 runs (96 to 208 atoms): 176 to 1,813 s each on 16 vCPUs (Intel Xeon).", "r²SCAN+rVV10 relaxation of a slab in our DFT code (112 atoms): 94 s on 16 vCPUs (AMD EPYC).", "r²SCAN+rVV10 single point of a slab in our DFT code (112 atoms): 55 s on 16 vCPUs (AMD EPYC)."]}